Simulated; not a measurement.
{"formula": "FeSbO2At", "space_group": "P2_1/m", "property": "effective masses", "method": {"name": "r²SCAN+rVV10 without spin–orbit coupling or phonons, as the bare bands' conductivity masses, averaged over each edge's carriers at 300 K", "program": "The DFT code and BoltzTraP2 26.3.1", "known_error": "We have no test on magnets or on bands as narrow as its electrons', whose masses depend strongly on the functional, and whose real carriers often hop as small polarons."}, "notes": ["The layers lie in the ab plane.", "A carrier's mass is the harmonic mean over directions.", "The distance to the next band is the least at one k-point, among the states within 0.1 eV of the edge.", "The moments are held in their order, which a real crystal may have lost at 300 K. Another order, even of nearly the same energy, can halve or double a heavy mass.", "Values are capped at 50 mₑ. A heavier mass is only rough, and the interpolation's noise can make it far too light.", "The remaining notes are on the crystal's structure and ground state.", "Nearly all the compounds of At from which the hull is built are copies of like elements' compounds, so a missing competing phase is likelier than usual.", "Spin–orbit coupling, left out unless a result names it, is strong in At. In our r²SCAN tests it raised four astatides' formation energies by 0.2 eV per At atom, lowered KAtF₄'s by as much, and narrowed the astatides' gaps by up to 0.9 eV.", "Without a U, the gap in r²SCAN+rVV10 of a compound with moments on an open d shell can be several times too narrow.", "r²SCAN+rVV10 can choose the wrong magnetic order, or give one to a crystal that really has none."], "caution": "Some of these results are doubtful; see the notes after them.", "structure": {"cell": {"a": 6.84, "b": 4.148, "c": 7.73, "beta": 99.5}, "sites": [["Fe", "2e", 0.1326, 0.25, 0.0717], ["Sb", "2e", 0.6374, 0.25, 0.1533], ["O", "2e", 0.3947, 0.25, 0.9499], ["O", "2e", 0.8395, 0.25, -0.007], ["At", "2e", 0.2308, 0.25, 0.4176]], "relaxed_in": "r²SCAN+rVV10", "starting_structure": "a guess, made by putting other elements into another crystal's structure, with its cell estimated from like compounds, by learned potentials and a fit to DFT's volumes"}, "values": {"electron_mass_mₑ": 4.4, "electron_masses_by_direction_mₑ": {"along b": 2.2, "normal to the bc plane": 5.7, "along c": 20}, "electron_mass_within_layers_mₑ": 3.2, "electron_density_of_states_mass_mₑ": 5.8, "effective_density_of_conduction_states_at_300_K_per_cm3": 3.5e+20, "distance_to_the_next_conduction_band_of_its_spin_eV": 0.0, "hole_mass_mₑ": 1.4, "hole_masses_by_direction_mₑ": {"along b": 0.47, "along a": "over 50", "normal to the ab plane": "over 50"}, "hole_mass_within_layers_mₑ": 0.93, "hole_density_of_states_mass_mₑ": 4.1, "effective_density_of_valence_states_at_300_K_per_cm3": 2.1e+20, "distance_to_the_next_valence_band_of_its_spin_eV": 0.83}, "ground_state": {"method": "r²SCAN+rVV10", "program": "dft", "energy_above_hull_meV_per_atom": 201, "magnetic_order": "antiferromagnetic"}, "notes_on_the_results": {"notes": ["Holes: 0.47 mₑ along b, 82 along a and 2000 normal to the ab plane, with a harmonic mean of 1.39. Within the layers the mass runs from 0.47 mₑ along b to 82 along a, with a harmonic mean of 0.93, or 0.92 with the heavier counted as 50. Their density-of-states mass, with all bands and valleys, is 4.11 mₑ. At the edge's own wavevector, the next band of its spin lies 0.95 eV lower. Among the states within 0.1 eV of the edge, that vertical distance falls to about 0.83 eV.", "The gap of these bands, 0.18 eV, is well under HSE06's, 1.69, but HSE06 can overstate the gaps of such compounds, so either may be the nearer.", "The real crystal may be a metal, without these band edges.", "The magnetic cell is twice as large as the crystal's primitive cell. That folds the bands, so the next band can be the same one, brought from another wavevector.", "The remaining notes are on the crystal's structure and ground state.", "The ground state's band edges weren't searched for again with spin–orbit coupling, so its gap with that may be too wide."]}, "run_times": {"this_property": ["r²SCAN+rVV10 single point with band energies, 6 runs (20 atoms, 216 k-points, spin-polarised): from 45 s (bands at 2 k-points) to 15 min (bands at 320 k-points) on 16 vCPUs, summing to 34 min.", "BoltzTraP2, band interpolation and Boltzmann transport (20 atoms, 14 bands, 522 irreducible k-points): 7 s on 4 vCPUs (AMD EPYC).", "Together these used 9.1 vCPU-hours."]}}